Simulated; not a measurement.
{"material": "P6₄22 TaSi₂(10-10) on P-43m Cu₃TaSe₄(110)", "family": "metals on semiconductors and insulators", "design": {"substrate": "Cu3TaSe4", "film": "TaSi2", "fit": 1}, "method": "One abrupt interface between two stoichiometric slabs in vacuum, at 0 K, with the film strained to the substrate. Indices are on the axes of each space group's standard setting. Each crystal was relaxed beforehand in r²SCAN+rVV10 in VASP. The learned potential PET-MAD ranked its faces and endings, and with D3 chose the arrangement, and but for magnetic metals and some other magnets set the film's thinning and inner displacements and each slab's far face, which DFT holds as they are. r²SCAN+rVV10 in our DFT code (PAW, 480 eV, dipole correction) relaxed up to 6 Å on each side of the interface, and the same atoms of each slab alone, for up to three pairs of endings. The values are those of the pair with the highest work of separation less the cost of its two cuts, which is the potential's less what the bare slabs gain in DFT. Band edges are those of the unstrained bulk crystals in HSE06, plus any spin–orbit shift from r²SCAN in VASP, lined up by the atoms' potentials in each slab's middle, and followed to the interface along any field there.", "check_against_measurements": {"summary": "The barriers were compared with published measurements on 249 pairs, whatever face was measured and with a pair's two barriers related by its measured gap, and were 0.45 eV off for electrons and 0.53 for holes (root mean square), with the largest misses on wide gaps. Their differences between two substrates under one metal beat predicting none, though for electrons only narrowly without the gaps of over 5 eV, but those between two metals on one substrate didn't: they were 0.44 eV off against 0.38, though 70% of those measured at 0.2 eV or more had the right sign. The works were compared with those of 62 pairs, mostly from liquid drops on ceramics or glass and then raised by 28% (the median by which the solid metals' calculated surface energies exceed their liquids' measured surface tensions), and were 0.76 J/m² too high on average, most of all on nitrides, SiC and diamond, and their differences were worse than predicting none (1.04 against 0.54 J/m²). The dipole is unchecked. Where two metals' barriers were calculated to differ by 0.65 eV or more, the measured difference was typically a third of that, so a ranking of metals is the calculation's, and may not hold in real contacts. The 25 electron barriers that were calculated at 0.6 eV or less, with 1.5 eV or more for holes, were 0.5 eV too low on average. About a fifth of the library was added after this comparison: most of its magnets, ordered alloys and semimetals, every crystal of over 24 atoms, and those with Pr, Nd or a noble gas. Eleven electron barriers with those metals, seven of them Cr's, were then 0.77 eV off, or 0.43 without Cr on BN, which was 2.2 eV too low. Three more were stopped unfinished.", "properties": {"electron barrier": {"bar": "missed, with an error in a change of substrate of 0.63 eV, against a bar of 0.40 and 1.31 for predicting no change", "least_change_taken_as_resolved": "0.65 eV"}, "hole barrier": {"bar": "missed, with an error in a change of substrate of 0.80 eV, against a bar of 0.40 and 1.71 for predicting no change", "least_change_taken_as_resolved": "0.8 eV"}}, "failed": {"a barrier's change between two metals on one substrate": "an error of 0.44 eV, against a bar of 0.40 and 0.38 for predicting no change", "work of separation": "an error in a change of 1.04 J/m², against a bar of 0.45 and 0.54 for predicting no change"}}, "known_limit": "Against measurements of liquid metals on crystals with a gap, this method's works of separation did worse than predicting no change. They are those of ideal, clean faces, and can be many times the measured ones, above all on diamond, SiC and nitrides.", "warnings": ["Nothing tests how far the two crystals would react in time, or whether this interface could be grown. Other faces, endings or oxygen contents can give very different values."], "caution": "Some of these results are doubtful; see the notes after them.", "substrate": {"formula": "Cu3TaSe4", "space_group": "P-43m", "lattice_lengths_A": [5.619, 5.619, 5.619], "face": "(110)", "cells_in_the_ending": 1, "outer_planes_before_relaxing": "CuSe, CuTaSe₂ at 2.0 Å (the cut goes through a plane of Cu₂Se₂, and leaves it partly filled, with CuSe)", "on_the_relaxed_bare_face": "each element's outermost atom lies at a depth of 0.0 Å for Se, 0.3 Å for Cu and 1.9 Å for Ta", "hse06_gap_eV": 2.39, "r2scan_rvv10_gap_without_spin_orbit_coupling_eV": 1.74, "spin_orbit_coupling_included": true, "bare_ionisation_energy_eV": 6.07, "bare_electron_affinity_eV": 3.68}, "film": {"formula": "TaSi2", "space_group": "P6_422", "lattice_lengths_A": [4.767, 4.767, 6.553], "face": "(10-10)", "cells_in_the_ending": 1, "outer_planes_before_relaxing": "Ta, Si₂ at 0.7 Å, Si at 1.3 Å, Ta₂ at 2.1 Å", "on_the_relaxed_bare_face": "each element's outermost atom lies at a depth of 0.0 Å for Ta and 0.4 Å for Si", "note": "The lattice lengths are the unstrained crystal's, and the bare levels the strained film's.", "bare_work_function_eV": 3.78}, "fit": "3 cells of TaSi₂(10-10) on 2 of Cu₃TaSe₄(110), with [1-21-3] along [1-10], in 89.3 Å² and 161 atoms; the film is strained by −1.0% and −3.8% in the plane and +1.0% along its normal", "values": {"electron_barrier_eV": 1.21, "hole_barrier_eV": 1.19, "work_of_separation_J_per_m2": 1.57, "shortest_distance_across_A": 2.33, "interface_dipole_eV": -1.11}, "standard_errors": {}, "definitions": {"electron_barrier_eV": "The substrate's conduction edge less the Fermi level.", "hole_barrier_eV": "The Fermi level less the substrate's valence edge.", "work_of_separation_J_per_m2": "The energy to part the interface into two relaxed slabs, with the film still strained.", "shortest_distance_across_A": "The shortest distance between an atom of the substrate and one of the film.", "interface_dipole_eV": "How far joining raises the film's levels against the substrate's, from where a common vacuum level puts them."}, "search": ["the learned potential PET-MAD, with D3's dispersion, relaxed 32 placings of 2 pairs of endings, and has a work of separation of 1.76 J/m² for this one", "Cu₃TaSe₄ ends, before relaxing and in one cell of its face, in CuSe, CuTaSe₂ at 2.0 Å (the cut goes through a plane of Cu₂Se₂, and leaves it partly filled, with CuSe)", "TaSi₂ ends, before relaxing and in one cell of its face, in Ta, Si₂ at 0.7 Å, Si at 1.3 Å, Ta₂ at 2.1 Å", "TaSi₂ is chiral, and the search may have laid it in either hand"], "other_endings": ["in the same DFT with TaSi₂ ending in Si₂, Si at 0.7 Å, Ta₂ at 1.4 Å, Si at 2.2 Å, which ranks 0.55 J/m² behind: electron barrier 1.37 eV, hole barrier 1.02 eV, dipole −0.45 eV and work of separation 1.02 J/m², with a bare work function of 4.60 eV for TaSi₂ and Si–Cu nearest across (its joined cell's furthest atom, of Cu, moved 1.68 Å; less sure, for a rearranged joined cell, a rearranged bare slab and the start of a reaction or of mixing)"], "bonding": "shortest distance across 2.33 Å (Si–Cu, the film's atom first); contacts within 1.17 times their covalent radii and 0.7 Å of both atoms' shortest: Si–Cu 7.8 per nm² at 2.33–2.82 Å, Ta–Se 5.6 per nm² at 2.45–2.76 Å, Ta–Cu 5.6 per nm² at 2.74–3.03 Å, Si–Ta 1.1 per nm² at 2.90 Å, Ta–Ta 1.1 per nm² at 3.17 Å", "structure": {"cell_A": [[0.0, 7.947, 0.0], [-11.239, 0.0, 0.0], [0.0, 0.0, 46.08]], "symbols": "Se Cu Cu Ta Se Se Se Cu Cu Se Cu Ta Se Se Se Cu Cu Se Cu Ta Se Se Se Cu Cu Se Cu Ta Se Se Se Cu Cu Se Cu Ta Se Se Cu Se Se Cu Cu Ta Se Se Se Cu Cu Se Cu Ta Se Se Se Cu Cu Se Cu Ta Se Se Se Cu Cu Se Cu Ta Se Se Se Cu Cu Se Cu Ta Se Se Cu Se Si Si Si Ta Ta Si Si Si Ta Si Si Si Ta Ta Si Si Si Ta Si Si Si Ta Ta Si Si Si Ta Si Si Si Ta Ta Si Si Si Ta Si Si Si Ta Ta Si Si Si Ta Si Si Si Ta Ta Si Si Si Ta Si Si Si Ta Ta Si Si Si Ta Si Si Si Ta Ta Si Si Si Ta Si Si Si Ta Ta Si Si Si Ta", "substrate_atoms": 80, "positions_from_the_learned_potential_A": [[-1.33, 4.2, 7.0], [-2.56, 6.09, 7.49], [-5.61, 4.0, 9.01], [-2.81, 3.97, 8.96], [-4.23, 6.02, 9.11], [-4.21, 2.01, 8.95], [-1.4, 0.0, 10.99], [-2.87, 1.96, 10.97], [-2.76, 5.93, 11.04], [-1.42, 3.93, 10.98], [-5.62, 0.0, 12.98], [-2.81, 0.0, 12.98], [-4.22, 2.0, 12.98], [-4.22, 5.95, 12.98], [-1.4, 3.97, 14.96], [-2.81, 5.96, 14.97], [-2.81, 1.99, 14.97], [-1.4, 0.0, 14.98], [-5.62, 3.97, 16.96], [-2.81, 3.97, 16.96], [-4.22, 5.97, 16.96], [-4.22, 1.98, 16.96], [-1.4, 0.0, 18.93], [-2.81, 1.99, 18.94], [-2.81, 5.96, 18.94], [-1.4, 3.97, 18.95], [-5.62, 0.0, 20.93], [-2.81, 0.0, 20.93], [-4.22, 2.0, 20.93], [-4.22, 5.95, 20.93], [-1.41, 4.02, 22.59], [-2.77, 5.97, 22.83], [-2.72, 1.99, 22.86], [-1.37, 7.93, 22.92], [-5.36, 3.63, 25.69], [-2.68, 3.99, 24.72], [-4.24, 5.89, 24.77], [-3.82, 1.82, 25.06], [-3.46, 5.43, 26.95], [-0.9, 3.52, 26.28], [-6.95, 4.2, 7.0], [-8.18, 6.09, 7.49], [-11.23, 4.0, 9.01], [-8.42, 3.97, 8.96], [-9.85, 6.02, 9.11], [-9.83, 2.01, 8.95], [-7.02, 0.0, 10.99], [-8.49, 1.96, 10.97], [-8.38, 5.93, 11.04], [-7.03, 3.93, 10.98], [0.0, 0.0, 12.98], [-8.43, 0.0, 12.98], [-9.84, 2.0, 12.98], [-9.84, 5.95, 12.98], [-7.02, 3.97, 14.96], [-8.43, 5.96, 14.97], [-8.43, 1.99, 14.97], [-7.02, 0.0, 14.98], [0.0, 3.97, 16.96], [-8.43, 3.97, 16.96], [-9.84, 5.97, 16.96], [-9.84, 1.98, 16.96], [-7.02, 0.0, 18.93], [-8.43, 1.99, 18.94], [-8.43, 5.96, 18.94], [-7.02, 3.97, 18.95], [0.0, 0.0, 20.93], [-8.43, 0.0, 20.93], [-9.84, 2.0, 20.93], [-9.84, 5.95, 20.93], [-6.93, 4.04, 23.16], [-8.44, 5.89, 22.97], [-8.33, 2.11, 22.84], [-7.02, 7.93, 22.91], [-10.89, 4.22, 24.13], [-8.33, 3.83, 25.17], [-9.7, 6.03, 25.19], [-9.94, 2.1, 24.63], [-6.58, 5.39, 26.87], [-6.95, 1.67, 25.81], [-1.62, 6.06, 39.08], [-4.71, 7.07, 39.08], [-3.17, 2.58, 38.57], [-3.55, 5.0, 37.83], [-2.78, 0.17, 37.83], [-5.04, 1.26, 37.22], [-4.66, 6.83, 36.41], [-1.67, 6.29, 36.41], [-6.91, 7.88, 35.76], [-3.44, 5.02, 35.12], [-2.89, 0.15, 35.12], [-5.04, 1.26, 34.48], [-1.62, 6.36, 33.71], [-4.72, 6.76, 33.72], [-6.91, 7.89, 32.97], [-2.82, 0.18, 32.29], [-3.52, 4.99, 32.3], [-5.04, 1.27, 31.65], [-1.56, 6.37, 30.98], [-4.78, 6.76, 30.99], [-3.17, 2.6, 30.35], [-3.48, 5.04, 29.6], [-2.88, 0.15, 29.62], [-5.01, 1.31, 28.69], [-4.83, 6.82, 28.26], [-1.56, 6.36, 28.19], [-6.96, 0.05, 27.6], [-9.12, 0.76, 39.08], [-0.96, 1.77, 39.08], [-10.66, 5.23, 38.57], [-11.04, 7.65, 37.83], [-10.27, 2.82, 37.83], [-1.29, 3.91, 37.22], [-0.91, 1.53, 36.41], [-9.17, 0.99, 36.41], [-3.17, 2.59, 35.76], [-10.94, 7.67, 35.12], [-10.38, 2.8, 35.12], [-1.3, 3.91, 34.48], [-9.11, 1.06, 33.71], [-0.97, 1.47, 33.72], [-3.17, 2.59, 32.97], [-10.31, 2.84, 32.3], [-11.01, 7.64, 32.29], [-1.3, 3.92, 31.69], [-9.06, 1.05, 30.99], [-1.02, 1.46, 31.0], [-10.64, 5.23, 30.35], [-10.97, 7.65, 29.6], [-10.34, 2.79, 29.62], [-1.27, 3.93, 28.91], [-1.06, 1.44, 28.29], [-9.11, 1.07, 28.25], [-3.1, 2.68, 27.53], [-5.37, 3.41, 39.08], [-8.46, 4.42, 39.08], [-6.91, 7.88, 38.57], [-7.3, 2.35, 37.83], [-6.53, 5.47, 37.83], [-8.79, 6.56, 37.22], [-8.41, 4.18, 36.41], [-5.42, 3.64, 36.41], [-10.66, 5.23, 35.76], [-7.19, 2.37, 35.12], [-6.63, 5.45, 35.12], [-8.79, 6.56, 34.48], [-5.36, 3.71, 33.71], [-8.46, 4.11, 33.72], [-10.66, 5.24, 32.98], [-6.56, 5.48, 32.3], [-7.27, 2.34, 32.3], [-8.78, 6.55, 31.66], [-5.3, 3.72, 30.99], [-8.51, 4.12, 30.99], [-6.92, 7.88, 30.34], [-7.22, 2.39, 29.64], [-6.62, 5.43, 29.62], [-8.79, 6.55, 28.73], [-8.46, 4.01, 28.0], [-5.34, 3.72, 28.15], [-10.66, 5.22, 27.59]], "relaxed_positions_A": [[-1.33, 4.2, 7.0], [-2.56, 6.09, 7.49], [-5.61, 4.0, 9.01], [-2.81, 3.97, 8.96], [-4.23, 6.02, 9.11], [-4.21, 2.01, 8.95], [-1.4, 0.0, 10.99], [-2.87, 1.96, 10.97], [-2.76, 5.93, 11.04], [-1.42, 3.93, 10.98], [-5.62, 0.0, 12.98], [-2.81, 0.0, 12.98], [-4.22, 2.0, 12.98], [-4.22, 5.95, 12.98], [-1.4, 3.97, 14.96], [-2.81, 5.96, 14.97], [-2.81, 1.99, 14.97], [-1.4, 0.0, 14.98], [-5.62, 3.97, 16.96], [-2.81, 3.97, 16.96], [-4.22, 5.97, 16.96], [-4.22, 1.98, 16.96], [-1.4, 0.0, 18.93], [-2.81, 1.99, 18.94], [-2.81, 5.96, 18.94], [-1.4, 3.97, 18.95], [-5.62, 0.0, 20.93], [-2.81, 0.0, 20.93], [-4.22, 2.0, 20.93], [-4.22, 5.95, 20.93], [-1.43, 4.01, 22.58], [-2.79, 5.97, 22.84], [-2.71, 1.98, 22.87], [-1.37, 7.93, 22.92], [-5.29, 3.68, 25.73], [-2.69, 4.0, 24.72], [-4.24, 5.92, 24.78], [-3.83, 1.83, 25.06], [-3.39, 5.47, 26.95], [-0.92, 3.57, 26.3], [-6.95, 4.2, 7.0], [-8.18, 6.09, 7.49], [-11.23, 4.0, 9.01], [-8.42, 3.97, 8.96], [-9.85, 6.02, 9.11], [-9.83, 2.01, 8.95], [-7.02, 0.0, 10.99], [-8.49, 1.96, 10.97], [-8.38, 5.93, 11.04], [-7.03, 3.93, 10.98], [0.0, 0.0, 12.98], [-8.43, 0.0, 12.98], [-9.84, 2.0, 12.98], [-9.84, 5.95, 12.98], [-7.02, 3.97, 14.96], [-8.43, 5.96, 14.97], [-8.43, 1.99, 14.97], [-7.02, 0.0, 14.98], [0.0, 3.97, 16.96], [-8.43, 3.97, 16.96], [-9.84, 5.97, 16.96], [-9.84, 1.98, 16.96], [-7.02, 0.0, 18.93], [-8.43, 1.99, 18.94], [-8.43, 5.96, 18.94], [-7.02, 3.97, 18.95], [0.0, 0.0, 20.93], [-8.43, 0.0, 20.93], [-9.84, 2.0, 20.93], [-9.84, 5.95, 20.93], [-6.96, 4.04, 23.11], [-8.43, 5.92, 22.98], [-8.36, 2.1, 22.84], [-7.02, 7.95, 22.91], [-10.91, 4.14, 24.15], [-8.35, 3.87, 25.12], [-9.75, 6.01, 25.14], [-9.92, 2.05, 24.63], [-6.67, 5.35, 26.92], [-7.0, 1.84, 25.96], [-1.62, 6.04, 39.19], [-4.7, 7.05, 39.19], [-3.16, 2.57, 38.67], [-3.55, 4.99, 37.94], [-2.77, 0.16, 37.94], [-5.03, 1.25, 37.33], [-4.65, 6.81, 36.51], [-1.67, 6.27, 36.52], [-6.91, 7.87, 35.87], [-3.44, 5.01, 35.23], [-2.88, 0.13, 35.23], [-5.04, 1.25, 34.59], [-1.61, 6.34, 33.82], [-4.71, 6.75, 33.82], [-6.9, 7.88, 33.05], [-2.81, 0.15, 32.37], [-3.52, 4.99, 32.38], [-5.03, 1.25, 31.69], [-1.55, 6.35, 31.05], [-4.79, 6.74, 31.06], [-3.16, 2.59, 30.39], [-3.46, 5.04, 29.66], [-2.88, 0.12, 29.66], [-5.0, 1.29, 28.77], [-4.9, 6.72, 28.22], [-1.53, 6.38, 28.19], [-6.94, 0.06, 27.64], [-9.11, 0.75, 39.19], [-0.96, 1.75, 39.19], [-10.66, 5.22, 38.67], [-11.04, 7.63, 37.94], [-10.27, 2.81, 37.94], [-1.29, 3.89, 37.33], [-0.91, 1.52, 36.51], [-9.16, 0.97, 36.52], [-3.16, 2.57, 35.87], [-10.93, 7.66, 35.23], [-10.38, 2.78, 35.23], [-1.29, 3.9, 34.59], [-9.1, 1.04, 33.82], [-0.96, 1.45, 33.82], [-3.17, 2.57, 33.05], [-10.3, 2.81, 32.37], [-11.01, 7.64, 32.38], [-1.29, 3.9, 31.75], [-9.04, 1.05, 31.05], [-1.03, 1.44, 31.06], [-10.64, 5.22, 30.42], [-10.95, 7.65, 29.65], [-10.32, 2.78, 29.65], [-1.27, 3.94, 28.96], [-1.05, 1.45, 28.34], [-9.08, 1.03, 28.26], [-3.09, 2.69, 27.58], [-5.36, 3.39, 39.19], [-8.45, 4.4, 39.19], [-6.91, 7.87, 38.67], [-7.29, 2.34, 37.94], [-6.52, 5.45, 37.94], [-8.78, 6.54, 37.33], [-8.4, 4.16, 36.51], [-5.41, 3.62, 36.52], [-10.65, 5.22, 35.87], [-7.18, 2.36, 35.23], [-6.63, 5.43, 35.23], [-8.78, 6.55, 34.59], [-5.36, 3.69, 33.82], [-8.46, 4.1, 33.82], [-10.65, 5.22, 33.05], [-6.56, 5.46, 32.39], [-7.26, 2.34, 32.37], [-8.78, 6.55, 31.73], [-5.28, 3.71, 31.08], [-8.52, 4.09, 31.08], [-6.91, 7.86, 30.37], [-7.2, 2.38, 29.7], [-6.63, 5.38, 29.7], [-8.76, 6.55, 28.78], [-8.47, 4.05, 28.01], [-5.28, 3.77, 28.16], [-10.65, 5.21, 27.63]], "largest_force_eV_per_A": 0.077}, "notes_on_the_results": {"warnings": ["Cu₃TaSe₄'s bare levels, and so the dipole, are those of its partly filled plane, and may be far from a real surface's. So may the line-up, where the crystals hardly bond.", "The joined cell has rearranged, moving an atom of Se in Cu₃TaSe₄ by 2.3 Å, and another search could end elsewhere.", "The crystals have begun to react or mix, and the values include that. These atoms have lost at least half of their shortest bonds to their own crystal, and are bonded to the other: 2 Cu of Cu₃TaSe₄ (from Se to Si).", "Alone, the slab of Cu₃TaSe₄ has rearranged, moving an atom of Cu by 3.5 Å. Its bare levels are that slab's, and the work is measured against it."]}, "run_times": ["structure search with the learned potential PET-MAD and D3 (161 atoms): 389 s on 16 vCPUs (AMD EPYC).", "r²SCAN+rVV10 potentials and edges of a bulk crystal in our DFT code (8 atoms): 5 s on 16 vCPUs (AMD EPYC).", "HSE06 band edges of a bulk crystal in our DFT code (8 atoms): 12 s on 16 vCPUs (AMD EPYC).", "r²SCAN+rVV10 relaxation of a slab in our DFT code, 5 runs (80 to 161 atoms): 70 to 1,195 s each on 16 vCPUs (Intel Xeon).", "r²SCAN+rVV10 single point of a slab in our DFT code, 5 runs (80 to 161 atoms): 106 to 626 s each on 16 vCPUs (AMD EPYC, Intel Xeon)."]}